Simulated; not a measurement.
{"material": "amorphous Si₇₉Al₂₁ oxynitride with 14% N", "family": "silicate, aluminate and oxynitride glasses", "design": {"Al": 21, "Mg": 0, "Sr": 0, "La": 0, "Y": 0, "Sc": 0, "Ta": 0, "Ti": 0, "nitrogen": 14}, "nominal_atomic_percent": {"Si": 28.51, "Al": 7.58, "O": 54.97, "N": 8.95}, "method": "One small cell of this glass, which a learned potential quenched from the melt. r²SCAN in the DFT code relaxed the atoms without spin, in a cell whose volume the potential had set, and HSE06 was run on the result. A gap lies between a cell's highest filled and lowest empty levels at Γ, so tail and defect states count. The formation energy is from the elements' crystals and O₂ and N₂ molecules, with no correction. The quench is many orders of magnitude faster than any real melt's, and the glass has no hydrogen or pores, so a deposited film may be denser or lighter. This composition may crystallise, unmix or lose nitrogen when it is really melted.", "check_against_measurements": "None of these values has been checked against measurements.", "atoms_in_the_cell": {"Al": 5, "N": 7, "O": 43, "Si": 23}, "shows_crystalline_order": false, "formation_energy_ev_per_atom": -2.612, "r2scan_gap_ev": 4.077, "hse06_gap_ev": 5.059, "relaxation": {"converged": true, "steps": 5, "energy_change_ev": -0.09, "largest_force_left_ev_per_angstrom": 0.042}, "structure_from_the_learned_potential": {"cubic_cell_side_angstrom": 10.241, "positions_angstrom": {"Al": [[3.997, 9.967, 1.35], [4.705, 6.707, 1.723], [6.351, 8.243, 0.181], [1.443, 0.765, 2.656], [7.582, 8.169, 6.335]], "N": [[1.396, 3.414, 5.999], [5.353, 6.179, 3.369], [9.575, 6.823, 9.147], [9.506, 2.932, 4.064], [3.069, 5.818, 6.215], [9.864, 4.773, 7.75], [1.349, 1.035, 0.779]], "O": [[5.547, 9.103, 9.171], [6.819, 2.328, 0.402], [2.956, 9.937, 2.906], [7.336, 4.923, 9.04], [1.422, 4.542, 3.592], [0.975, 7.135, 6.966], [4.96, 5.655, 8.167], [1.836, 5.88, 9.301], [7.841, 6.714, 7.176], [0.716, 6.02, 1.634], [5.411, 7.232, 6.076], [5.282, 3.545, 2.353], [10.227, 0.278, 3.489], [4.905, 8.75, 4.024], [7.305, 7.905, 4.65], [8.137, 3.983, 1.959], [5.857, 6.451, 0.294], [4.169, 4.0, 4.639], [1.14, 6.952, 4.253], [2.669, 8.564, 5.355], [7.961, 0.921, 4.847], [4.995, 3.91, 10.066], [9.04, 2.136, 6.96], [7.923, 9.744, 6.958], [0.557, 8.561, 0.853], [9.453, 2.595, 0.207], [5.026, 8.502, 1.416], [8.213, 1.36, 2.28], [3.625, 7.948, 7.869], [1.885, 2.079, 3.647], [8.046, 8.543, 0.231], [6.943, 4.178, 4.289], [3.937, 2.892, 6.841], [1.638, 3.765, 0.571], [4.065, 0.663, 5.259], [4.003, 0.433, 7.807], [9.226, 5.59, 3.669], [0.935, 2.48, 8.575], [4.523, 1.342, 1.048], [2.971, 9.482, 9.98], [0.138, 9.536, 9.031], [3.269, 5.922, 1.231], [6.248, 1.543, 6.726]], "Si": [[1.95, 7.089, 5.657], [7.826, 1.062, 6.465], [0.964, 3.177, 4.341], [4.608, 1.412, 6.634], [9.012, 1.296, 3.702], [5.778, 7.439, 4.447], [5.327, 2.737, 0.939], [8.412, 4.185, 3.559], [1.255, 9.786, 10.223], [3.599, 9.564, 4.457], [9.564, 8.323, 9.946], [1.881, 5.389, 0.646], [0.543, 5.838, 3.237], [5.407, 4.473, 3.688], [0.826, 2.479, 10.215], [8.191, 2.552, 1.182], [5.782, 5.177, 9.455], [0.137, 3.16, 7.293], [0.632, 6.145, 8.237], [3.127, 4.025, 5.937], [4.278, 6.643, 7.112], [8.507, 5.759, 8.269], [4.062, 9.303, 8.634]]}}, "structure_relaxed_by_dft": {"cubic_cell_side_angstrom": 10.241, "positions_angstrom": {"Al": [[3.987, 9.994, 1.344], [4.703, 6.72, 1.722], [6.358, 8.265, 0.172], [1.439, 0.764, 2.67], [7.662, 8.169, 6.313]], "N": [[1.392, 3.397, 5.993], [5.343, 6.181, 3.367], [9.571, 6.837, 9.133], [9.51, 2.914, 4.041], [3.057, 5.797, 6.225], [9.866, 4.773, 7.751], [1.328, 1.03, 0.787]], "O": [[5.544, 9.101, 9.154], [6.818, 2.327, 0.414], [2.967, 9.939, 2.908], [7.348, 4.925, 9.062], [1.421, 4.542, 3.604], [0.969, 7.136, 6.97], [4.986, 5.677, 8.166], [1.818, 5.878, 9.315], [7.814, 6.713, 7.182], [0.707, 6.007, 1.65], [5.387, 7.215, 6.058], [5.275, 3.554, 2.347], [0.002, 0.254, 3.508], [4.942, 8.761, 4.029], [7.318, 7.89, 4.646], [8.099, 3.979, 1.985], [5.867, 6.469, 0.3], [4.168, 3.998, 4.647], [1.119, 6.947, 4.269], [2.69, 8.54, 5.345], [7.952, 0.896, 4.835], [4.994, 3.927, 10.068], [9.045, 2.137, 6.945], [7.952, 9.743, 6.966], [0.543, 8.578, 0.85], [9.468, 2.646, 0.231], [5.019, 8.524, 1.407], [8.24, 1.348, 2.265], [3.62, 7.939, 7.861], [1.903, 2.085, 3.639], [8.051, 8.579, 0.207], [6.93, 4.183, 4.305], [3.931, 2.885, 6.847], [1.65, 3.767, 0.589], [4.065, 0.653, 5.262], [3.987, 0.428, 7.803], [9.218, 5.582, 3.691], [0.937, 2.487, 8.581], [4.499, 1.368, 1.02], [2.96, 9.477, 9.972], [0.139, 9.538, 9.008], [3.265, 5.938, 1.232], [6.249, 1.514, 6.72]], "Si": [[1.942, 7.083, 5.659], [7.836, 1.05, 6.448], [0.957, 3.168, 4.33], [4.609, 1.405, 6.636], [9.017, 1.269, 3.689], [5.789, 7.43, 4.453], [5.336, 2.75, 0.936], [8.404, 4.177, 3.572], [1.232, 9.796, 10.21], [3.621, 9.553, 4.46], [9.56, 8.33, 9.931], [1.872, 5.39, 0.657], [0.526, 5.829, 3.254], [5.406, 4.471, 3.69], [0.827, 2.494, 10.222], [8.195, 2.563, 1.196], [5.799, 5.188, 9.462], [0.137, 3.153, 7.29], [0.629, 6.146, 8.245], [3.116, 4.011, 5.935], [4.279, 6.638, 7.101], [8.505, 5.758, 8.272], [4.056, 9.295, 8.627]]}}, "run_times": ["a learned potential's quench at 7 K/ps in LAMMPS, 4 melts to a run, 4 runs (399 atoms): 4,101 to 4,841 s each on 4 vCPUs (AMD EPYC).", "a learned potential's quench of 6 small cells in LAMMPS (83 atoms): 372 s on 4 vCPUs (AMD EPYC).", "r²SCAN relaxation, 6 runs (78 to 83 atoms): 25 to 75 s each on 16 vCPUs (AMD EPYC, Intel Xeon).", "r²SCAN single point, 6 runs (78 to 83 atoms): 6 to 17 s each on 16 vCPUs (AMD EPYC, Intel Xeon).", "HSE06 single point, 6 runs (78 to 83 atoms): 13 to 30 s each on 16 vCPUs (AMD EPYC, Intel Xeon)."]}